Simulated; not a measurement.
{"material": "Imma Ca₃GeO(001) on P4₂/mnm MgF₂(110)", "family": "junctions of semiconductors and insulators", "design": {"substrate": "MgF2", "film": "Ca3GeO", "fit": 1}, "method": "One abrupt interface between two stoichiometric slabs in vacuum, at 0 K, with the film strained to the substrate. Indices are on the axes of each space group's standard setting. Each crystal was relaxed beforehand in r²SCAN+rVV10 in VASP. The learned potential PET-MAD ranked its faces and endings, and with D3 chose the arrangement, and but for magnetic metals and some other magnets set the film's thinning and inner displacements and each slab's far face, which DFT holds as they are. r²SCAN+rVV10 in our DFT code (PAW, 480 eV, dipole correction) relaxed up to 6 Å on each side of the interface, and the same atoms of each slab alone, for up to three pairs of endings. The values are those of the pair with the highest work of separation less the cost of its two cuts, which is the potential's less what the bare slabs gain in DFT. Band edges are those of the unstrained bulk crystals in HSE06, plus any spin–orbit shift from r²SCAN in VASP, lined up by the atoms' potentials in each slab's middle, and followed to the interface along any field there.", "check_against_measurements": {"summary": "The valence offsets were compared with published measurements on 103 pairs, whatever face was measured, and the conduction offsets on 40, many of them derived from measured gaps. They were 0.91 and 0.93 eV off (root mean square). Half of the valence offsets were within 0.38 eV, but 19 missed by over 1 eV, and the worst by 3.9 eV. Sorted afterwards, those with a face that is said to be made neutral by a partly filled plane, or with a warning of a field, did no better than predicting no change, and those with a gap of over 6 eV were about 1.2 eV off. The work and the dipole are unchecked. About a fifth of the library was added after this comparison: most of its magnets, ordered alloys and semimetals, every crystal of over 24 atoms, and those with Pr, Nd or a noble gas.", "properties": {"valence offset": {"bar": "missed, with a mean error in a change of 0.92 eV, against a bar of 0.35 and 1.76 for predicting no change", "least_change_taken_as_resolved": "0.95 eV"}, "conduction offset": {"bar": "missed, with a mean error in a change of 0.70 eV, against a bar of 0.35 and 1.42 for predicting no change", "least_change_taken_as_resolved": "0.95 eV"}}}, "known_limit": "Our DFT code often warns that a k-mesh, which is shifted off Γ, lacks the crystal's symmetry. For 107 bulk crystals with that warning, the HSE06 gaps were within 0.1 eV of VASP's. Its effect on the slabs is untested.", "warnings": ["Nothing tests how far the two crystals would react in time, or whether this interface could be grown. Other faces, endings or oxygen contents can give very different values."], "caution": "Some of these results are doubtful; see the notes after them.", "substrate": {"formula": "MgF2", "space_group": "P4_2/mnm", "lattice_lengths_A": [4.586, 4.586, 3.027], "face": "(110)", "cells_in_the_ending": 1, "outer_planes_before_relaxing": "F, Mg₂F₂ at 1.3 Å, F at 2.6 Å", "on_the_relaxed_bare_face": "each element's outermost atom lies at a depth of 0.0 Å for F and 1.1 Å for Mg", "hse06_gap_eV": 9.63, "r2scan_rvv10_gap_without_spin_orbit_coupling_eV": 8.14, "spin_orbit_coupling_included": false, "bare_ionisation_energy_eV": 11.37, "bare_electron_affinity_eV": 1.74}, "film": {"formula": "Ca3GeO", "space_group": "Imma", "lattice_lengths_A": [6.639, 9.387, 6.67], "face": "(001)", "cells_in_the_ending": 1, "outer_planes_before_relaxing": "Ca₂, CaGe₂O₂ at 1.6 Å, Ca at 2.0 Å (the cut goes through a plane of Ca₄, and leaves it partly filled, with Ca₂)", "on_the_relaxed_bare_face": "each element's outermost atom lies at a depth of 0.0 Å for Ca, 1.2 Å for O and 1.4 Å for Ge", "note": "The lattice lengths are the unstrained crystal's, and the bare levels the strained film's.", "hse06_gap_eV": 0.61, "r2scan_rvv10_gap_without_spin_orbit_coupling_eV": 0.4, "spin_orbit_coupling_included": true, "bare_ionisation_energy_eV": 1.81, "bare_electron_affinity_eV": 1.2}, "fit": "1 cell of Ca₃GeO(001) on 3 of MgF₂(110), with [100] along [1-10], in 58.9 Å² and 178 atoms; the film is strained by −2.3% and −3.3% in the plane and +1.7% along its normal", "values": {"valence_offset_eV": 8.81, "conduction_offset_eV": -0.21, "work_of_separation_J_per_m2": 0.87, "shortest_distance_across_A": 2.34, "interface_dipole_eV": -0.75, "alignment": "straddling (type I), with the lower conduction edge in Ca₃GeO and the higher valence edge in Ca₃GeO"}, "standard_errors": {}, "definitions": {"valence_offset_eV": "The film's valence edge less the substrate's.", "conduction_offset_eV": "The film's conduction edge less the substrate's.", "work_of_separation_J_per_m2": "The energy to part the interface into two relaxed slabs, with the film still strained.", "shortest_distance_across_A": "The shortest distance between an atom of the substrate and one of the film.", "interface_dipole_eV": "How far joining raises the film's levels against the substrate's, from where a common vacuum level puts them."}, "search": ["the learned potential PET-MAD, with D3's dispersion, relaxed 32 placings, and has a work of separation of 1.08 J/m² for this one", "MgF₂ ends, before relaxing and in one cell of its face, in F, Mg₂F₂ at 1.3 Å, F at 2.6 Å", "Ca₃GeO ends, before relaxing and in one cell of its face, in Ca₂, CaGe₂O₂ at 1.6 Å, Ca at 2.0 Å (the cut goes through a plane of Ca₄, and leaves it partly filled, with Ca₂)"], "other_endings": [], "bonding": "shortest distance across 2.34 Å (Ca–F, the film's atom first); contacts within 1.17 times their covalent radii and 0.7 Å of both atoms' shortest: Ca–F 11.9 per nm² at 2.34–2.57 Å, Ge–Mg 1.7 per nm² at 2.76 Å", "structure": {"cell_A": [[0.0, 6.486, 0.0], [-9.08, 0.0, 0.0], [0.0, 0.0, 56.0]], "symbols": "F Mg Mg F F F F Mg Mg F F F F Mg Mg F F F F Mg Mg F F F F Mg Mg F F F F Mg Mg F F F F Mg Mg F F F F Mg Mg F F F F Mg Mg F F F F Mg Mg F F F F Mg Mg F F F F Mg Mg F F F F Mg Mg F F F F Mg Mg F F F F Mg Mg F F F F Mg Mg F F F F Mg Mg F F F F Mg Mg F F F Ca Ca Ca Ge O O Ge Ca Ca Ca Ca Ca Ca Ge O O Ge Ca Ca Ca Ca Ca Ca Ge O O Ge Ca Ca Ca Ca Ca Ca Ge O O Ge Ca Ca Ca Ca Ca Ca Ge O O Ge Ca Ca Ca Ca Ca Ca Ge O O Ge Ca Ca Ca Ca Ca Ca Ge O O Ge Ca Ca Ca", "substrate_atoms": 108, "positions_from_the_learned_potential_A": [[-6.06, 0.01, 6.5], [-6.05, 3.24, 7.91], [-4.54, 0.0, 7.66], [-4.54, 2.02, 7.7], [-4.54, 4.47, 7.69], [-6.06, 6.48, 9.06], [-6.05, 3.25, 9.82], [-6.05, 0.0, 11.03], [-4.54, 3.24, 11.11], [-4.54, 5.2, 11.07], [-4.54, 1.29, 11.07], [-6.05, 3.24, 12.37], [-6.05, 0.0, 13.05], [-6.05, 3.24, 14.33], [-4.54, 0.0, 14.33], [-4.54, 1.96, 14.33], [-4.54, 4.52, 14.33], [-6.05, 0.0, 15.61], [-6.05, 3.24, 16.29], [-6.05, 0.0, 17.57], [-4.54, 3.24, 17.57], [-4.54, 5.21, 17.57], [-4.54, 1.28, 17.57], [-6.05, 3.24, 18.85], [-6.05, 0.0, 19.54], [-6.05, 3.24, 20.8], [-4.58, 0.0, 20.83], [-4.54, 1.97, 20.86], [-4.54, 4.52, 20.87], [-6.05, 0.02, 22.16], [-6.05, 3.22, 22.85], [-6.05, 6.41, 25.01], [-4.55, 3.32, 24.08], [-4.53, 5.26, 24.36], [-4.46, 1.28, 24.5], [-6.05, 3.27, 25.46], [-3.03, 0.01, 6.5], [-3.02, 3.24, 7.91], [-1.52, 0.0, 7.66], [-1.51, 2.02, 7.7], [-1.51, 4.47, 7.69], [-3.03, 6.48, 9.06], [-3.03, 3.25, 9.82], [-3.03, 0.0, 11.03], [-1.51, 3.24, 11.11], [-1.51, 5.2, 11.07], [-1.51, 1.29, 11.07], [-3.03, 3.24, 12.37], [-3.03, 0.0, 13.05], [-3.03, 3.24, 14.33], [-1.51, 0.0, 14.33], [-1.51, 1.96, 14.33], [-1.51, 4.52, 14.33], [-3.03, 0.0, 15.61], [-3.03, 3.24, 16.29], [-3.03, 0.0, 17.57], [-1.51, 3.24, 17.57], [-1.51, 5.21, 17.57], [-1.51, 1.28, 17.57], [-3.03, 3.24, 18.85], [-3.03, 0.0, 19.54], [-3.04, 3.25, 20.77], [-1.51, 0.0, 20.75], [-1.51, 1.97, 20.9], [-1.51, 4.52, 20.9], [-3.03, 6.48, 22.11], [-3.09, 3.24, 22.78], [-3.02, 6.44, 23.99], [-1.51, 3.2, 23.91], [-1.51, 5.19, 24.13], [-1.51, 1.24, 24.11], [-2.92, 3.28, 25.3], [-0.0, 0.01, 6.5], [-9.08, 3.24, 7.91], [-7.57, 0.0, 7.66], [-7.56, 2.02, 7.7], [-7.56, 4.47, 7.69], [-0.0, 6.48, 9.06], [-0.0, 3.25, 9.82], [-9.08, 0.0, 11.03], [-7.57, 3.24, 11.11], [-7.57, 5.2, 11.07], [-7.57, 1.29, 11.07], [0.0, 3.24, 12.37], [0.0, 0.0, 13.05], [0.0, 3.24, 14.33], [-7.57, 0.0, 14.33], [-7.57, 1.96, 14.33], [-7.57, 4.52, 14.33], [0.0, 0.0, 15.61], [0.0, 3.24, 16.29], [0.0, 0.0, 17.57], [-7.57, 3.24, 17.57], [-7.57, 5.21, 17.57], [-7.57, 1.28, 17.57], [0.0, 3.24, 18.85], [0.0, 0.0, 19.54], [-9.07, 3.25, 20.77], [-7.52, 0.0, 20.82], [-7.57, 1.97, 20.86], [-7.56, 4.52, 20.87], [-9.07, 0.0, 22.1], [-9.01, 3.24, 22.78], [-9.08, 6.44, 23.99], [-7.55, 3.32, 24.08], [-7.56, 5.26, 24.37], [-7.64, 1.28, 24.5], [-0.1, 3.28, 25.3], [-8.32, 1.47, 49.49], [-3.78, 1.47, 49.5], [-6.05, 3.91, 48.64], [-1.51, 0.46, 48.08], [-8.29, 3.47, 48.3], [-3.82, 3.47, 48.31], [-6.05, 0.49, 48.03], [-1.51, 3.78, 48.3], [-3.86, 5.35, 46.68], [-8.24, 5.35, 46.68], [-8.15, 2.19, 46.39], [-3.95, 2.19, 46.39], [-1.51, 0.44, 45.12], [-6.05, 3.73, 44.8], [-3.77, 0.44, 44.83], [-8.33, 0.44, 44.83], [-1.51, 3.71, 44.9], [-6.05, 0.36, 44.63], [-8.52, 2.05, 43.16], [-3.57, 2.06, 43.17], [-3.58, 5.31, 43.17], [-8.52, 5.29, 43.17], [-6.05, 3.68, 41.8], [-1.51, 0.43, 41.45], [-8.32, 3.68, 41.47], [-3.78, 3.68, 41.47], [-6.05, 0.43, 41.5], [-1.51, 3.68, 41.15], [-3.98, 5.29, 39.77], [-8.11, 5.3, 39.78], [-8.12, 2.06, 39.77], [-3.98, 2.05, 39.78], [-1.51, 0.43, 38.4], [-6.05, 3.68, 38.06], [-3.78, 0.43, 38.08], [-8.32, 0.43, 38.08], [-1.51, 3.68, 38.1], [-6.05, 0.43, 37.76], [-8.52, 2.05, 36.38], [-3.57, 2.06, 36.39], [-3.58, 5.31, 36.38], [-8.52, 5.29, 36.39], [-6.05, 3.68, 35.01], [-1.51, 0.43, 34.67], [-8.32, 3.68, 34.69], [-3.78, 3.68, 34.69], [-6.05, 0.43, 34.71], [-1.51, 3.68, 34.37], [-3.98, 5.29, 32.99], [-8.11, 5.3, 33.0], [-8.12, 2.06, 32.99], [-3.98, 2.05, 33.0], [-1.51, 0.35, 31.6], [-6.05, 3.69, 31.27], [-3.79, 0.45, 31.31], [-8.31, 0.46, 31.31], [-1.51, 3.77, 31.43], [-6.05, 0.44, 30.91], [-8.6, 2.26, 29.82], [-3.49, 2.26, 29.82], [-3.59, 5.4, 29.43], [-8.51, 5.4, 29.43], [-6.05, 3.81, 27.93], [-1.51, 0.47, 27.88], [-8.37, 3.58, 28.03], [-3.73, 3.58, 28.03], [-6.05, 0.33, 27.87], [-1.51, 3.97, 27.25], [-8.29, 1.73, 26.76], [-3.81, 1.73, 26.76]], "relaxed_positions_A": [[-6.06, 0.01, 6.5], [-6.05, 3.24, 7.91], [-4.54, 0.0, 7.66], [-4.54, 2.02, 7.7], [-4.54, 4.47, 7.69], [-6.06, 6.48, 9.06], [-6.05, 3.25, 9.82], [-6.05, 0.0, 11.03], [-4.54, 3.24, 11.11], [-4.54, 5.2, 11.07], [-4.54, 1.29, 11.07], [-6.05, 3.24, 12.37], [-6.05, 0.0, 13.05], [-6.05, 3.24, 14.33], [-4.54, 0.0, 14.33], [-4.54, 1.96, 14.33], [-4.54, 4.52, 14.33], [-6.05, 0.0, 15.61], [-6.05, 3.24, 16.29], [-6.05, 0.0, 17.57], [-4.54, 3.24, 17.57], [-4.54, 5.21, 17.57], [-4.54, 1.28, 17.57], [-6.05, 3.24, 18.85], [-6.05, 0.0, 19.54], [-6.05, 3.24, 20.84], [-4.58, 0.01, 20.85], [-4.54, 1.97, 20.81], [-4.54, 4.52, 20.84], [-6.05, 0.04, 22.11], [-6.05, 3.21, 22.86], [-6.05, 6.3, 25.26], [-4.55, 3.3, 24.14], [-4.56, 5.26, 24.32], [-4.41, 1.3, 24.53], [-6.05, 3.33, 25.47], [-3.03, 0.01, 6.5], [-3.02, 3.24, 7.91], [-1.52, 0.0, 7.66], [-1.51, 2.02, 7.7], [-1.51, 4.47, 7.69], [-3.03, 6.48, 9.06], [-3.03, 3.25, 9.82], [-3.03, 0.0, 11.03], [-1.51, 3.24, 11.11], [-1.51, 5.2, 11.07], [-1.51, 1.29, 11.07], [-3.03, 3.24, 12.37], [-3.03, 0.0, 13.05], [-3.03, 3.24, 14.33], [-1.51, 0.0, 14.33], [-1.51, 1.96, 14.33], [-1.51, 4.52, 14.33], [-3.03, 0.0, 15.61], [-3.03, 3.24, 16.29], [-3.03, 0.0, 17.57], [-1.51, 3.24, 17.57], [-1.51, 5.21, 17.57], [-1.51, 1.28, 17.57], [-3.03, 3.24, 18.85], [-3.03, 0.0, 19.54], [-3.04, 3.25, 20.81], [-1.51, 0.01, 20.8], [-1.51, 1.97, 20.86], [-1.51, 4.52, 20.86], [-3.04, 6.49, 22.1], [-3.1, 3.24, 22.79], [-3.03, 6.45, 24.01], [-1.51, 3.22, 23.97], [-1.51, 5.2, 24.01], [-1.51, 1.25, 24.02], [-2.92, 3.31, 25.33], [-0.0, 0.01, 6.5], [-9.08, 3.24, 7.91], [-7.57, 0.0, 7.66], [-7.56, 2.02, 7.7], [-7.56, 4.47, 7.69], [-0.0, 6.48, 9.06], [-0.0, 3.25, 9.82], [-9.08, 0.0, 11.03], [-7.57, 3.24, 11.11], [-7.57, 5.2, 11.07], [-7.57, 1.29, 11.07], [0.0, 3.24, 12.37], [0.0, 0.0, 13.05], [0.0, 3.24, 14.33], [-7.57, 0.0, 14.33], [-7.57, 1.96, 14.33], [-7.57, 4.52, 14.33], [0.0, 0.0, 15.61], [0.0, 3.24, 16.29], [0.0, 0.0, 17.57], [-7.57, 3.24, 17.57], [-7.57, 5.21, 17.57], [-7.57, 1.28, 17.57], [0.0, 3.24, 18.85], [0.0, 0.0, 19.54], [-9.07, 3.25, 20.81], [-7.52, 0.01, 20.85], [-7.57, 1.97, 20.82], [-7.56, 4.52, 20.84], [-9.06, 0.01, 22.1], [-9.01, 3.24, 22.79], [-9.07, 6.45, 24.02], [-7.55, 3.3, 24.14], [-7.55, 5.26, 24.32], [-7.69, 1.3, 24.53], [-0.11, 3.31, 25.33], [-8.33, 1.45, 49.57], [-3.78, 1.45, 49.57], [-6.05, 3.89, 48.72], [-1.51, 0.44, 48.16], [-8.29, 3.44, 48.38], [-3.82, 3.45, 48.38], [-6.05, 0.46, 48.11], [-1.51, 3.75, 48.38], [-3.86, 5.33, 46.76], [-8.24, 5.33, 46.76], [-8.16, 2.17, 46.47], [-3.95, 2.17, 46.47], [-1.51, 0.42, 45.2], [-6.05, 3.7, 44.88], [-3.77, 0.41, 44.91], [-8.33, 0.41, 44.91], [-1.51, 3.68, 44.98], [-6.05, 0.34, 44.71], [-8.52, 2.02, 43.24], [-3.58, 2.04, 43.25], [-3.58, 5.28, 43.24], [-8.52, 5.27, 43.25], [-6.05, 3.65, 41.87], [-1.51, 0.41, 41.53], [-8.32, 3.65, 41.55], [-3.78, 3.65, 41.55], [-6.05, 0.41, 41.57], [-1.51, 3.65, 41.23], [-3.98, 5.27, 39.85], [-8.12, 5.28, 39.86], [-8.12, 2.04, 39.85], [-3.98, 2.02, 39.86], [-1.51, 0.41, 38.48], [-6.05, 3.65, 38.14], [-3.78, 0.41, 38.16], [-8.32, 0.41, 38.16], [-1.51, 3.65, 38.18], [-6.05, 0.41, 37.84], [-8.52, 2.02, 36.46], [-3.58, 2.04, 36.47], [-3.58, 5.28, 36.46], [-8.52, 5.27, 36.47], [-6.05, 3.65, 35.09], [-1.51, 0.41, 34.74], [-8.32, 3.65, 34.77], [-3.78, 3.65, 34.77], [-6.05, 0.41, 34.79], [-1.51, 3.65, 34.45], [-3.98, 5.27, 33.07], [-8.12, 5.28, 33.08], [-8.12, 2.04, 33.07], [-3.98, 2.02, 33.08], [-1.51, 0.33, 31.69], [-6.05, 3.67, 31.3], [-3.79, 0.43, 31.37], [-8.31, 0.43, 31.37], [-1.51, 3.72, 31.49], [-6.05, 0.42, 31.02], [-8.58, 2.23, 29.89], [-3.52, 2.23, 29.89], [-3.63, 5.36, 29.52], [-8.47, 5.36, 29.52], [-6.05, 3.79, 28.0], [-1.51, 0.47, 28.03], [-8.37, 3.55, 28.09], [-3.73, 3.55, 28.09], [-6.05, 0.36, 27.97], [-1.51, 4.0, 27.38], [-8.34, 1.71, 26.82], [-3.76, 1.71, 26.82]], "largest_force_eV_per_A": 0.075}, "notes_on_the_results": {"warnings": ["Ca₃GeO's bare levels, and so the dipole, are those of its partly filled plane, and may be far from a real surface's. So may the line-up, where the crystals hardly bond.", "The joined cell has rearranged, moving an atom of Mg in MgF₂ by 1.2 Å, and another search could end elsewhere."]}, "run_times": ["structure search with the learned potential PET-MAD and D3 (178 atoms): 385 s on 16 vCPUs (Intel Xeon).", "r²SCAN+rVV10 potentials and edges of a bulk crystal in our DFT code, 2 runs (6 to 10 atoms): 3 to 11 s each on 16 vCPUs (AMD EPYC).", "HSE06 band edges of a bulk crystal in our DFT code, 2 runs (6 to 10 atoms): 5 to 8 s each on 16 vCPUs (AMD EPYC, Intel Xeon).", "r²SCAN+rVV10 relaxation of a slab in our DFT code (178 atoms): 3,809 s on 16 vCPUs (Intel Xeon).", "r²SCAN+rVV10 relaxation of a slab in our DFT code, 2 runs (70 to 178 atoms): 415 to 3,291 s each on 16 vCPUs (Intel Xeon).", "r²SCAN+rVV10 single point of a slab in our DFT code, 2 runs (70 to 178 atoms): 313 to 2,681 s each on 16 vCPUs (Intel Xeon).", "r²SCAN+rVV10 relaxation of a slab in our DFT code (108 atoms): 71 s on 16 vCPUs (AMD EPYC).", "r²SCAN+rVV10 single point of a slab in our DFT code (108 atoms): 70 s on 16 vCPUs (Intel Xeon)."]}